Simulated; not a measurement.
{"series": "Core-level shifts of W in crystalline InGaZnO₄, with Ga and Zn ordered in rows", "what_changes": "its site, its partner and the charge", "about": "These values are gathered from the members' own records, and the series may have further members that aren't given here. A pair of members is compared in the methods that have both. The methods disagree on it if two put it in opposite orders, each by more than any stated margin, and it's otherwise too close to tell if one is within that margin. Signs are counted likewise. A percentage is null where the mean size is within the margin. Agreement between methods doesn't show that they're right.", "quantities": [{"quantity": "its W 4f shift, against the line of W_Ga(+3) in the same crystal, in eV", "methods_and_checks": ["Each is a ΔSCF shift in VASP, with a whole core hole, on r²SCAN's structure in a cell of 168 sites, and is positive for a higher binding energy. A small v is a vacancy. This method missed its lab check: r²SCAN's shifts of hosts' atoms were a mean 56% off those measured for the same bonds at surfaces, at interfaces and in films, mostly too large at charged defects and too small at neutral ones, and its shifts of guests were 89% off. That of Si–H in silicon had the wrong sign, and no metal's line was checked."], "members": [{"member": "Li_Zn–W_In(+2)", "note": "The W has 6 O at 1.84 to 2.06 Å. The site of In that holds W is of kind 2 of 2, which has 6 O at 2.15 to 2.21 Å in the perfect crystal. With the hole in the reference the lowest empty level lies only 0.12 eV in r²SCAN and 0.13 eV in PBEsol above the highest filled one, at this k-point, and the far atoms feel only part of the charge that they do of a hole in the perfect crystal (66% in r²SCAN and 66% in PBEsol). So some charge may have fallen towards that hole, or another final state may lie close by, and this shift is less sure.", "r²SCAN": -0.68, "HSE06": -0.7, "PBEsol": -0.7}, {"member": "Mg_Zn–W_In(+3)", "note": "The W has 6 O at 1.87 to 2.05 Å. The site of In that holds W is of kind 2 of 2, which has 6 O at 2.15 to 2.21 Å in the perfect crystal. With the hole in the reference the lowest empty level lies only 0.12 eV in r²SCAN and 0.13 eV in PBEsol above the highest filled one, at this k-point, and the far atoms feel only part of the charge that they do of a hole in the perfect crystal (66% in r²SCAN and 66% in PBEsol). So some charge may have fallen towards that hole, or another final state may lie close by, and this shift is less sure.", "r²SCAN": -0.35, "HSE06": -0.34, "PBEsol": -0.37}, {"member": "N_O–W_In(+2)", "note": "The W has 1 N at 1.80 Å and 5 O at 1.95 to 2.35 Å. The site of In that holds W is of kind 1 of 2, which has 6 O at 2.17 to 2.23 Å in the perfect crystal. The site of O that holds N is of kind 4 of 4, which has 1 Ga at 1.94 Å and 3 In at 2.21 to 2.23 Å in the perfect crystal. With the hole in the reference the lowest empty level lies only 0.12 eV in r²SCAN and 0.13 eV in PBEsol above the highest filled one, at this k-point, and the far atoms feel only part of the charge that they do of a hole in the perfect crystal (66% in r²SCAN and 66% in PBEsol). So some charge may have fallen towards that hole, or another final state may lie close by, and this shift is less sure.", "r²SCAN": -1.18, "HSE06": -1.3, "PBEsol": -1.13}, {"member": "W_In(+3)", "note": "The W has 6 O at 1.87 to 2.04 Å. The site of In that holds W is of kind 2 of 2, which has 6 O at 2.15 to 2.21 Å in the perfect crystal. With the hole in the reference the lowest empty level lies only 0.12 eV in r²SCAN and 0.13 eV in PBEsol above the highest filled one, at this k-point, and the far atoms feel only part of the charge that they do of a hole in the perfect crystal (66% in r²SCAN and 66% in PBEsol). So some charge may have fallen towards that hole, or another final state may lie close by, and this shift is less sure.", "r²SCAN": -0.37, "HSE06": -0.35, "PBEsol": -0.39}, {"member": "W_In–F_i(+2)", "note": "The W has 6 O at 1.75 to 2.09 Å. The site of In that holds W is of kind 1 of 2, which has 6 O at 2.17 to 2.23 Å in the perfect crystal. With the hole the lowest empty level lies only 0.11 eV in r²SCAN and 0.11 eV in PBEsol above the highest filled one, at this k-point. So some charge may have fallen towards that hole, or another final state may lie close by, and this shift is less sure. With the hole in the reference the lowest empty level lies only 0.12 eV in r²SCAN and 0.13 eV in PBEsol above the highest filled one, at this k-point, and the far atoms feel only part of the charge that they do of a hole in the perfect crystal (66% in r²SCAN and 66% in PBEsol). So some charge may have fallen towards that hole, or another final state may lie close by, and this shift is less sure.", "r²SCAN": -0.74, "HSE06": -0.78, "PBEsol": -0.74}, {"member": "W_In–O_i(+1)", "note": "The W has 7 O at 1.82 to 2.18 Å. The site of In that holds W is of kind 1 of 2, which has 6 O at 2.17 to 2.23 Å in the perfect crystal. With the hole in the reference the lowest empty level lies only 0.12 eV in r²SCAN and 0.13 eV in PBEsol above the highest filled one, at this k-point, and the far atoms feel only part of the charge that they do of a hole in the perfect crystal (66% in r²SCAN and 66% in PBEsol). So some charge may have fallen towards that hole, or another final state may lie close by, and this shift is less sure.", "r²SCAN": -1.27, "HSE06": -1.44, "PBEsol": -1.17}, {"member": "W_In–O_i(+3)", "note": "The W has 7 O at 1.88 to 2.24 Å. The site of In that holds W is of kind 1 of 2, which has 6 O at 2.17 to 2.23 Å in the perfect crystal. The site of O that holds O and O is of kind 4 of 4, which has 1 Ga at 1.94 Å and 3 In at 2.21 to 2.23 Å in the perfect crystal. With the hole the lowest empty level lies only 0.14 eV in r²SCAN and 0.12 eV in PBEsol above the highest filled one, at this k-point. So some charge may have fallen towards that hole, or another final state may lie close by, and this shift is less sure. With the hole in the reference the lowest empty level lies only 0.12 eV in r²SCAN and 0.13 eV in PBEsol above the highest filled one, at this k-point, and the far atoms feel only part of the charge that they do of a hole in the perfect crystal (66% in r²SCAN and 66% in PBEsol). So some charge may have fallen towards that hole, or another final state may lie close by, and this shift is less sure.", "r²SCAN": -0.25, "HSE06": -0.29, "PBEsol": -0.24}, {"member": "W_In–Zn_Ga(+2)", "note": "The W has 6 O at 1.84 to 2.07 Å. The site of In that holds W is of kind 2 of 2, which has 6 O at 2.15 to 2.21 Å in the perfect crystal. With the hole in the reference the lowest empty level lies only 0.12 eV in r²SCAN and 0.13 eV in PBEsol above the highest filled one, at this k-point, and the far atoms feel only part of the charge that they do of a hole in the perfect crystal (66% in r²SCAN and 66% in PBEsol). So some charge may have fallen towards that hole, or another final state may lie close by, and this shift is less sure.", "r²SCAN": -0.73, "HSE06": -0.7, "PBEsol": -0.74}, {"member": "W_In–v_In(0)", "note": "The W has 6 O at 1.83 to 2.17 Å. The empty site of In is of kind 2 of 2, which has 6 O at 2.15 to 2.21 Å in the perfect crystal. The site of In that holds W is of kind 1 of 2, which has 6 O at 2.17 to 2.23 Å in the perfect crystal. With the hole the lowest empty level lies only 0.09 eV in r²SCAN and 0.09 eV in PBEsol above the highest filled one, at this k-point. So some charge may have fallen towards that hole, or another final state may lie close by, and this shift is less sure. With the hole in the reference the lowest empty level lies only 0.12 eV in r²SCAN and 0.13 eV in PBEsol above the highest filled one, at this k-point, and the far atoms feel only part of the charge that they do of a hole in the perfect crystal (66% in r²SCAN and 66% in PBEsol). So some charge may have fallen towards that hole, or another final state may lie close by, and this shift is less sure.", "r²SCAN": -1.15, "HSE06": -1.18, "PBEsol": -1.15}, {"member": "W_In–v_Zn(+1)", "note": "The W has 7 O at 1.82 to 2.39 Å. The site of In that holds W is of kind 1 of 2, which has 6 O at 2.17 to 2.23 Å in the perfect crystal. With the hole the lowest empty level lies only 0.16 eV in r²SCAN and 0.14 eV in PBEsol above the highest filled one, at this k-point. So some charge may have fallen towards that hole, or another final state may lie close by, and this shift is less sure. With the hole in the reference the lowest empty level lies only 0.12 eV in r²SCAN and 0.13 eV in PBEsol above the highest filled one, at this k-point, and the far atoms feel only part of the charge that they do of a hole in the perfect crystal (66% in r²SCAN and 66% in PBEsol). So some charge may have fallen towards that hole, or another final state may lie close by, and this shift is less sure.", "r²SCAN": -0.76, "HSE06": -0.87, "PBEsol": -0.71}], "agreement": {"margin": 0.1, "all methods": {"on_each_member's_sign": {"agree": 10, "disagree": 0}, "on_each_pair's_order": {"agree": 33, "disagree": 0, "too_close_to_tell": 12}}, "HSE06 against r²SCAN": {"on_each_member's_sign": {"agree": 10, "disagree": 0}, "on_each_pair's_order": {"agree": 34, "disagree": 0, "too_close_to_tell": 11}, "mean_difference": -0.047, "mean_absolute_difference_as_percent_of_the_mean_size": 7.9, "mean_absolute_difference_in_changes_between_members_as_percent_of_their_mean_size": 18.0}, "PBEsol against r²SCAN": {"on_each_member's_sign": {"agree": 10, "disagree": 0}, "on_each_pair's_order": {"agree": 34, "disagree": 0, "too_close_to_tell": 11}, "mean_difference": 0.014, "mean_absolute_difference_as_percent_of_the_mean_size": 3.7, "mean_absolute_difference_in_changes_between_members_as_percent_of_their_mean_size": 10.3}}}]}